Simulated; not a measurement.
{"series": "OH replaced by Br, on amorphous HfO₂ with 6.7 OH per nm²", "what_changes": "the coverage", "about": "These values are gathered from the members' own records, and the series may have further members that aren't given here. A pair of members is compared in the methods that have both. The methods disagree on it if two put it in opposite orders, each by more than any stated margin, and it's otherwise too close to tell if one is within that margin. Signs are counted likewise. A percentage is null where the mean size is within the margin. Agreement between methods doesn't show that they're right.", "quantities": [{"quantity": "the mean energy of OH(surface) + HBr(g) → Br(surface) + H₂O(g), in eV", "methods_and_checks": ["r²SCAN+rVV10, on the lowest structures that a search on learned potentials and DFT's relaxations found. A mean or a change counts from the starting surface. RPBE, rev-vdW-DF2 and HSE06 are single points on the r²SCAN+rVV10 structures and lattice, and of those only rev-vdW-DF2 has dispersion. The cell keeps the untreated lattice, so a modified layer can be strained. Energies have no zero-point, thermal or spin–orbit terms, and none is a barrier. These values haven't been checked against measurements."], "members": [{"member": "0.8 per nm²", "note": "The added atoms lie on the surface, and break none of its back bonds.", "r²SCAN+rVV10": -0.73, "RPBE": -0.66, "rev-vdW-DF2": -0.67, "HSE06": -0.76}, {"member": "1.7 per nm²", "note": "Back bonds broken in the cell, besides those of the atoms that were exchanged: 1. Added atoms that lie beneath a neighbour: 0. New bonds among the surface's own atoms: 2 Hf–O.", "r²SCAN+rVV10": -0.62, "RPBE": -0.56, "rev-vdW-DF2": -0.54, "HSE06": -0.59}, {"member": "3.3 per nm²", "note": "Back bonds broken in the cell, besides those of the atoms that were exchanged: 1. Added atoms that lie beneath a neighbour: 0. New bonds among the surface's own atoms: 2 Hf–O.", "r²SCAN+rVV10": -0.47, "RPBE": -0.36, "rev-vdW-DF2": -0.41, "HSE06": -0.43}, {"member": "5.0 per nm²", "note": "Back bonds broken in the cell, besides those of the atoms that were exchanged: 2. Added atoms that lie beneath a neighbour: 0. New bonds among the surface's own atoms: 1 Hf–O.", "r²SCAN+rVV10": -0.28, "RPBE": -0.2, "rev-vdW-DF2": -0.23, "HSE06": -0.25}, {"member": "6.7 per nm²", "note": "Back bonds broken in the cell, besides those of the atoms that were exchanged: 1. Added atoms that lie beneath a neighbour: 0. Atoms other than H, N, O, S and halogens that lie over 1.2 Å from the starting places that they best match: 1 Hf (up to 5.7 Å). New bonds among the surface's own atoms: 3 Hf–O. New bonds to the starting surface's terminal groups aren't counted, though those can take part.", "r²SCAN+rVV10": -0.1, "RPBE": -0.07, "rev-vdW-DF2": -0.08, "HSE06": -0.09}], "agreement": {"margin": 0.03, "all methods": {"on_each_member's_sign": {"agree": 5, "disagree": 0}, "on_each_pair's_order": {"agree": 10, "disagree": 0}}, "RPBE against r²SCAN+rVV10": {"on_each_member's_sign": {"agree": 5, "disagree": 0}, "on_each_pair's_order": {"agree": 10, "disagree": 0}, "mean_difference": 0.07, "mean_absolute_difference_as_percent_of_the_mean_size": 15.9, "mean_absolute_difference_in_changes_between_members_as_percent_of_their_mean_size": 11.3}, "rev-vdW-DF2 against r²SCAN+rVV10": {"on_each_member's_sign": {"agree": 5, "disagree": 0}, "on_each_pair's_order": {"agree": 10, "disagree": 0}, "mean_difference": 0.054, "mean_absolute_difference_as_percent_of_the_mean_size": 12.3, "mean_absolute_difference_in_changes_between_members_as_percent_of_their_mean_size": 8.1}, "HSE06 against r²SCAN+rVV10": {"on_each_member's_sign": {"agree": 5, "disagree": 0}, "on_each_pair's_order": {"agree": 10, "disagree": 0}, "mean_difference": 0.016, "mean_absolute_difference_as_percent_of_the_mean_size": 6.4, "mean_absolute_difference_in_changes_between_members_as_percent_of_their_mean_size": 10.0}}}, {"quantity": "the rise of the vacuum level over the slab's inside, in eV", "methods_and_checks": [{"for": ["0.8 per nm²"], "about": "r²SCAN+rVV10, on the lowest structures that a search on learned potentials and DFT's relaxations found. A mean or a change counts from the starting surface. RPBE, rev-vdW-DF2 and HSE06 are single points on the r²SCAN+rVV10 structures and lattice, and of those only rev-vdW-DF2 has dispersion. The cell keeps the untreated lattice, so a modified layer can be strained. Energies have no zero-point, thermal or spin–orbit terms, and none is a barrier. These values haven't been checked against measurements."}, {"for": ["1.7 per nm²", "3.3 per nm²", "5.0 per nm²", "6.7 per nm²"], "about": "r²SCAN+rVV10, on the lowest structures that a search on learned potentials and DFT's relaxations found. A mean or a change counts from the starting surface. RPBE, rev-vdW-DF2 and HSE06 are single points on the r²SCAN+rVV10 structures and lattice, and of those only rev-vdW-DF2 has dispersion. The cell keeps the untreated lattice, so a modified layer can be strained. Energies have no zero-point, thermal or spin–orbit terms, and none is a barrier. These values haven't been checked against measurements. A rebuilt layer's shift of levels depends on the structure that its search ended in, which all the methods share. In 76 such layers a second search moved it by a mean 22% (0.24 eV) in r²SCAN+rVV10, and by up to 2 eV, with a change of sign. It moved 78 plain overlayers' shifts by a mean 4%, and seven of those by 0.05 to 0.5 eV."}], "members": [{"member": "0.8 per nm²", "r²SCAN+rVV10": 0.73, "RPBE": 0.72, "rev-vdW-DF2": 0.71, "HSE06": 0.73}, {"member": "1.7 per nm²", "r²SCAN+rVV10": 1.0, "RPBE": 0.99, "rev-vdW-DF2": 0.96, "HSE06": 0.99}, {"member": "3.3 per nm²", "r²SCAN+rVV10": 1.56, "RPBE": 1.53, "rev-vdW-DF2": 1.48, "HSE06": 1.56}, {"member": "5.0 per nm²", "r²SCAN+rVV10": 1.98, "RPBE": 1.91, "rev-vdW-DF2": 1.86, "HSE06": 1.99}, {"member": "6.7 per nm²", "r²SCAN+rVV10": 2.09, "RPBE": 2.04, "rev-vdW-DF2": 1.97, "HSE06": 2.1}], "agreement": {"margin": 0.03, "all methods": {"on_each_member's_sign": {"agree": 5, "disagree": 0}, "on_each_pair's_order": {"agree": 10, "disagree": 0}}, "RPBE against r²SCAN+rVV10": {"on_each_member's_sign": {"agree": 5, "disagree": 0}, "on_each_pair's_order": {"agree": 10, "disagree": 0}, "mean_difference": -0.034, "mean_absolute_difference_as_percent_of_the_mean_size": 2.3, "mean_absolute_difference_in_changes_between_members_as_percent_of_their_mean_size": 4.3}, "rev-vdW-DF2 against r²SCAN+rVV10": {"on_each_member's_sign": {"agree": 5, "disagree": 0}, "on_each_pair's_order": {"agree": 10, "disagree": 0}, "mean_difference": -0.076, "mean_absolute_difference_as_percent_of_the_mean_size": 5.2, "mean_absolute_difference_in_changes_between_members_as_percent_of_their_mean_size": 7.6}, "HSE06 against r²SCAN+rVV10": {"on_each_member's_sign": {"agree": 5, "disagree": 0}, "on_each_pair's_order": {"agree": 10, "disagree": 0}, "mean_difference": 0.002, "mean_absolute_difference_as_percent_of_the_mean_size": 0.4, "mean_absolute_difference_in_changes_between_members_as_percent_of_their_mean_size": 1.4}}}, {"quantity": "the energy to take off HfBr₄(g), in eV", "methods_and_checks": ["r²SCAN+rVV10. Each value is one local removal from the lowest structure that a search found, with ligands from within 5 Å. What stays behind was only relaxed, so a value is an upper bound, and can jump by several eV between members with the atom that was within reach and how well its hole heals. All the methods share those structures, so their agreement doesn't make such a jump a trend in etching. None has been checked against a measurement. RPBE, rev-vdW-DF2 and HSE06 are single points on the r²SCAN+rVV10 structures and lattice, and of those only rev-vdW-DF2 has dispersion. The cell keeps the untreated lattice, so a modified layer can be strained. Energies have no zero-point, thermal or spin–orbit terms, and none is a barrier."], "members": [{"member": "5.0 per nm²", "note": "Bonds cut: 5 Hf–O and 6 Hf–Br. It had 2 of its 4 ligands, and took 2 from other atoms.", "r²SCAN+rVV10": 6.95, "RPBE": 3.87, "rev-vdW-DF2": 6.16, "HSE06": 5.63}, {"member": "6.7 per nm²", "note": "Bonds cut: 2 Hf–O and 4 Hf–Br. It had 3 of its 4 ligands, but by the net change it left 1 of those behind, and took 2 from other atoms.", "r²SCAN+rVV10": 3.96, "RPBE": 0.95, "rev-vdW-DF2": 3.32, "HSE06": 2.49}], "agreement": {"margin": 0.03, "all methods": {"on_each_member's_sign": {"agree": 2, "disagree": 0}, "on_each_pair's_order": {"agree": 1, "disagree": 0}}, "RPBE against r²SCAN+rVV10": {"on_each_member's_sign": {"agree": 2, "disagree": 0}, "on_each_pair's_order": {"agree": 1, "disagree": 0}, "mean_difference": -3.04, "mean_absolute_difference_as_percent_of_the_mean_size": 55.8, "mean_absolute_difference_in_changes_between_members_as_percent_of_their_mean_size": 2.3}, "rev-vdW-DF2 against r²SCAN+rVV10": {"on_each_member's_sign": {"agree": 2, "disagree": 0}, "on_each_pair's_order": {"agree": 1, "disagree": 0}, "mean_difference": -0.715, "mean_absolute_difference_as_percent_of_the_mean_size": 13.1, "mean_absolute_difference_in_changes_between_members_as_percent_of_their_mean_size": 5.0}, "HSE06 against r²SCAN+rVV10": {"on_each_member's_sign": {"agree": 2, "disagree": 0}, "on_each_pair's_order": {"agree": 1, "disagree": 0}, "mean_difference": -1.4, "mean_absolute_difference_as_percent_of_the_mean_size": 25.6, "mean_absolute_difference_in_changes_between_members_as_percent_of_their_mean_size": 5.0}}}]}